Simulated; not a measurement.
{"formula": "Zr6SiTe2", "space_group": "P-62m", "property": "orbital make-up of the electronic states", "method": {"name": "r²SCAN, with Löwdin's projections of the states", "program": "our DFT code", "known_error": "In our tests on 61 crystals, our DFT code and VASP agreed within 0.05 eV on a centre and 1 point on a share nine times in ten, but another choice of orbitals often changes a share by 10 to 60% of itself, and typically moves a centre by 0.1 eV, or by 0.3 for an early metal's d and 0.7 for a metal's p."}, "notes": ["Our DFT code projects the states on free atoms' orbitals, made orthogonal by Löwdin's method, and our own script averages over energy, so counts and shares are approximate.", "A shell's centre is the mean energy of the middle 80% of its filled states, over all its element's atoms, and its marks are the means around their 10% and 90% points. Its count includes its share of the bonds, so a formally empty shell has one too.", "Energies are from the Fermi level, and states are counted down to −17 eV. A shell may have gaps between its marks, so its centre is a mean and needn't be a level. Weight in a distant band can pull a mark far out, and the centre too.", "Densities of states are of both spins, and are converged to about 5%, except beside narrow peaks and in dips. Those at the Fermi level are averaged over about 0.1 eV, so beside a steep edge they take in its tail.", "The rest of the states lies in shells that aren't named, such as most elements' outer s, or in no orbital, as between the atoms. Most metals' empty p shells aren't projected on, so their neighbours' counts and shares take in part of that weight.", "These states are calculated without spin–orbit coupling, which would split Te 5p."], "caution": "The crystal's structure or ground state is in some doubt; see the notes after the results.", "values": {"filled_shells": {"Zr 4d": {"electrons_per_atom": 3.3, "centre_eV": -2.1, "lower_mark_eV": -5.9, "upper_mark_eV": -0.5}, "Si 3p": {"electrons_per_atom": 3.0, "centre_eV": -3.26, "lower_mark_eV": -4.1, "upper_mark_eV": -1.9}, "Te 5s": {"electrons_per_atom": 1.6, "centre_eV": -13.37, "lower_mark_eV": -13.7, "upper_mark_eV": -12.4}, "Te 5p": {"electrons_per_atom": 4.2, "centre_eV": -5.32, "lower_mark_eV": -6.4, "upper_mark_eV": -3.5}}, "states_at_the_fermi_level_per_eV_per_atom": 0.75, "mean_states_per_eV_per_atom_in_ranges_from_the_fermi_level": {"−1.5 to 0 eV": 0.71, "−0.3 to 0 eV": 0.7, "0 to 0.3 eV": 1.15, "0 to 1.5 eV": 0.79}, "shares_at_the_fermi_level_percent": {"Zr 4d": 86, "Te 5p": 2, "Si 3p": 2, "the rest": 9}, "states_at_the_fermi_level_per_eV_per_atom_of_its_element": {"Zr 4d": 0.97, "Si 3p": 0.14, "Te 5s": 0.011, "Te 5p": 0.075}}, "structure": {"cell": {"a": 7.583, "c": 3.896}, "sites": [["Zr", "3f", 0.4, 0, 0], ["Zr", "3g", 0.7572, 0, 0.5], ["Si", "1a", 0, 0, 0], ["Te", "2d", "1/3", "2/3", 0.5]], "relaxed_in": "r²SCAN", "starting_structure": "a guess, made by putting other elements into another crystal's structure, and relaxing or resizing it with learned potentials"}, "ground_state": {"method": "r²SCAN", "program": "our DFT code", "energy_above_hull_meV_per_atom": 39, "magnetic_order": "ferromagnetic"}, "notes_on_the_results": {"notes": ["Within 1.5 eV of the Fermi level the density of states, per eV and atom and averaged over about 0.1 eV, is highest (1.55) at −1.40 eV. It stays above half of that from −1.98 to −1.07 eV, which reaches beyond those 1.5 eV. Within 1.5 eV of the Fermi level it is lowest (0.28) at −0.60 eV.", "The remaining notes are on the crystal's structure and ground state.", "DFT often gives a metal weak moments that the real one lacks, so this one's may not be real."]}, "run_times": {"this_property": ["Our DFT code, r²SCAN single point with density of states (9 atoms, 324 k-points, 1,700-point k-mesh for the density of states, spin-polarised): 30 s on 16 vCPUs (AMD EPYC)."]}}